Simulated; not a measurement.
{"material": "P4/nmm LaCuOSe(101) on P-3m1 Pr₂O₂S(01-11)", "family": "junctions of semiconductors and insulators", "design": {"substrate": "Pr2O2S", "film": "LaCuOSe", "fit": 1}, "method": "One abrupt interface between two stoichiometric slabs in vacuum, at 0 K, with the film strained to the substrate. Indices are on the axes of each space group's standard setting. Each crystal was relaxed beforehand in r²SCAN+rVV10 in VASP. The learned potential PET-MAD ranked its faces and endings, and with D3 chose the arrangement, and but for magnetic metals and some other magnets set the film's thinning and inner displacements and each slab's far face, which DFT holds as they are. r²SCAN+rVV10 in our DFT code (PAW, 480 eV, dipole correction) relaxed up to 6 Å on each side of the interface, and the same atoms of each slab alone, for up to three pairs of endings. The values are those of the pair with the highest work of separation less the cost of its two cuts, which is the potential's less what the bare slabs gain in DFT. Band edges are those of the unstrained bulk crystals in HSE06, plus any spin–orbit shift from r²SCAN in VASP, lined up by the atoms' potentials in each slab's middle, and followed to the interface along any field there.", "check_against_measurements": {"summary": "The valence offsets were compared with published measurements on 103 pairs, whatever face was measured, and the conduction offsets on 40, many of them derived from measured gaps. They were 0.91 and 0.93 eV off (root mean square). Half of the valence offsets were within 0.38 eV, but 19 missed by over 1 eV, and the worst by 3.9 eV. Sorted afterwards, those with a face that is said to be made neutral by a partly filled plane, or with a warning of a field, did no better than predicting no change, and those with a gap of over 6 eV were about 1.2 eV off. The work and the dipole are unchecked. About a fifth of the library was added after this comparison: most of its magnets, ordered alloys and semimetals, every crystal of over 24 atoms, and those with Pr, Nd or a noble gas.", "properties": {"valence offset": {"bar": "missed, with a mean error in a change of 0.92 eV, against a bar of 0.35 and 1.76 for predicting no change", "least_change_taken_as_resolved": "0.95 eV"}, "conduction offset": {"bar": "missed, with a mean error in a change of 0.70 eV, against a bar of 0.35 and 1.42 for predicting no change", "least_change_taken_as_resolved": "0.95 eV"}}}, "warnings": ["The 4f electrons of Pr are held in the core, as for a trivalent atom, by pslibrary's PAW files with an added f projector that was set by agreement with VASP.", "In real Pr₂O₂S, 4f levels can lie inside this gap, which may then be narrower by over 1 eV, with a higher valence edge, and neither code has them.", "Nothing tests how far the two crystals would react in time, or whether this interface could be grown. Other faces, endings or oxygen contents can give very different values."], "caution": "Some of these results are doubtful; see the notes after them.", "substrate": {"formula": "Pr2O2S", "space_group": "P-3m1", "lattice_lengths_A": [3.997, 3.997, 6.865], "face": "(01-11)", "cells_in_the_ending": 1, "outer_planes_before_relaxing": "O, PrS at 0.8 Å, Pr at 1.1 Å, O at 1.8 Å", "on_the_relaxed_bare_face": "each element's outermost atom lies at a depth of 0.0 Å for O, 0.6 Å for Pr and 0.6 Å for S", "hse06_gap_eV": 3.88, "r2scan_rvv10_gap_without_spin_orbit_coupling_eV": 3.16, "spin_orbit_coupling_included": true, "bare_ionisation_energy_eV": 5.8, "bare_electron_affinity_eV": 1.92}, "film": {"formula": "LaCuOSe", "space_group": "P4/nmm", "lattice_lengths_A": [4.043, 4.043, 8.748], "face": "(101)", "cells_in_the_ending": 1, "outer_planes_before_relaxing": "Se, CuO at 0.6 Å, La at 1.1 Å, La at 1.9 Å", "on_the_relaxed_bare_face": "each element's outermost atom lies at a depth of 0.0 Å for Se, 0.6 Å for O, 1.0 Å for La and 1.0 Å for Cu", "note": "The lattice lengths are the unstrained crystal's, and the bare levels the strained film's.", "hse06_gap_eV": 2.62, "r2scan_rvv10_gap_without_spin_orbit_coupling_eV": 1.82, "spin_orbit_coupling_included": true, "bare_ionisation_energy_eV": 5.0, "bare_electron_affinity_eV": 2.37}, "fit": "3 cells of LaCuOSe(101) on 4 of Pr₂O₂S(01-11), with [10-1] along [10-1-1], in 122.9 Å² and 240 atoms; the film is strained by +4.0% and +1.1% in the plane and −1.6% along its normal", "values": {"valence_offset_eV": 1.26, "conduction_offset_eV": 0.01, "work_of_separation_J_per_m2": 0.71, "shortest_distance_across_A": 2.24, "interface_dipole_eV": 0.46, "alignment": "between types I and II, as the two conduction edges are nearly level"}, "standard_errors": {}, "definitions": {"valence_offset_eV": "The film's valence edge less the substrate's.", "conduction_offset_eV": "The film's conduction edge less the substrate's.", "work_of_separation_J_per_m2": "The energy to part the interface into two relaxed slabs, with the film still strained.", "shortest_distance_across_A": "The shortest distance between an atom of the substrate and one of the film.", "interface_dipole_eV": "How far joining raises the film's levels against the substrate's, from where a common vacuum level puts them."}, "search": ["the learned potential PET-MAD, with D3's dispersion, relaxed 32 placings of 2 pairs of endings, and has a work of separation of 0.73 J/m² for this one", "Pr₂O₂S ends, before relaxing and in one cell of its face, in O, PrS at 0.8 Å, Pr at 1.1 Å, O at 1.8 Å", "LaCuOSe ends, before relaxing and in one cell of its face, in Se, CuO at 0.6 Å, La at 1.1 Å, La at 1.9 Å", "the potential has no spin, and was given La in place of Pr"], "other_endings": ["in the same DFT with LaCuOSe ending in La, CuO at 0.5 Å, Se at 1.1 Å, Se at 1.7 Å, which ranks 0.14 J/m² behind: valence offset +1.99 eV, conduction offset +0.74 eV, dipole −0.44 eV and work of separation 0.58 J/m², with a bare ionisation energy of 3.37 eV for LaCuOSe and La–O nearest across (its joined cell's furthest atom, of Cu, moved 0.62 Å)"], "bonding": "shortest distance across 2.24 Å (Cu–S, the film's atom first); contacts within 1.17 times their covalent radii and 0.7 Å of both atoms' shortest: Cu–S 0.8 per nm² at 2.24 Å, La–O 2.4 per nm² at 2.31–2.95 Å, O–Pr 2.4 per nm² at 2.52–2.69 Å, Se–Pr 4.9 per nm² at 2.91–3.57 Å, La–S 1.6 per nm² at 3.04–3.13 Å, Cu–Pr 1.6 per nm² at 3.22–3.80 Å, La–Pr 0.8 per nm² at 3.74 Å", "structure": {"cell_A": [[5.995, 7.688, 0.0], [-9.992, 7.688, 0.0], [0.0, 0.0, 50.4]], "symbols": "O Pr S Pr O O Pr S Pr O O Pr S Pr O O Pr S Pr O O Pr S Pr O O Pr S Pr O O Pr S Pr O O Pr S Pr O O Pr S Pr O O Pr S Pr O O Pr S Pr O O Pr S Pr O O Pr S Pr O O Pr S Pr O O Pr S Pr O O Pr S Pr O O Pr S Pr O O Pr S Pr O O Pr S Pr O O Pr S Pr O O Pr S Pr O O Pr S Pr O O Pr S Pr O O Pr S Pr O Se Cu O La La Cu O Se Se Cu O La La Cu O Se Se Cu O La La Cu O Se Se Cu O La La Cu O Se Se Cu O La La Cu O Se Se Cu O La La Cu O Se Se Cu O La La Cu O Se Se Cu O La La Cu O Se Se Cu O La La Cu O Se Se Cu O La La Cu O Se Se Cu O La La Cu O Se Se Cu O La La Cu O Se Se Cu O La La Cu O Se Se Cu O La La Cu O Se Se Cu O La La Cu O Se", "substrate_atoms": 120, "positions_from_the_learned_potential_A": [[-2.0, 11.17, 7.25], [-4.0, 10.08, 7.81], [-2.0, 7.76, 7.86], [-2.0, 13.24, 8.23], [-4.0, 12.2, 9.0], [-4.0, 9.57, 10.17], [-2.0, 8.48, 10.92], [-8.0, 6.25, 11.11], [-4.0, 11.7, 11.31], [-2.0, 10.61, 12.05], [-2.0, 7.99, 13.31], [-7.99, 6.91, 14.06], [-4.0, 12.36, 14.23], [-2.0, 10.13, 14.39], [-4.0, 9.05, 15.14], [-7.99, 6.43, 16.41], [-4.0, 13.04, 17.16], [-2.0, 10.8, 17.32], [-4.0, 8.57, 17.48], [-4.0, 15.18, 18.23], [-3.96, 12.62, 19.53], [-2.0, 11.5, 20.31], [-4.03, 9.28, 20.45], [-3.93, 14.77, 20.63], [-1.99, 13.66, 21.44], [-2.02, 11.05, 22.65], [-3.95, 9.98, 23.52], [-5.93, 7.64, 23.65], [-2.0, 13.21, 23.86], [-3.94, 12.25, 24.51], [-4.0, 3.48, 7.25], [-0.0, 10.08, 7.81], [2.0, 7.76, 7.86], [-4.0, 5.55, 8.23], [-0.0, 12.2, 9.0], [-0.0, 9.57, 10.17], [2.0, 8.48, 10.92], [-4.0, 6.25, 11.11], [-0.0, 11.7, 11.31], [2.0, 10.61, 12.05], [2.0, 7.99, 13.31], [-4.0, 6.91, 14.06], [-6.0, 4.68, 14.23], [2.0, 10.13, 14.39], [0.0, 9.05, 15.14], [-4.0, 6.43, 16.41], [-6.0, 5.35, 17.16], [-4.0, 3.12, 17.32], [-0.0, 8.57, 17.48], [-6.0, 7.49, 18.23], [-6.02, 4.89, 19.53], [-4.04, 3.75, 20.34], [0.02, 9.24, 20.5], [-5.98, 7.01, 20.65], [-4.06, 5.85, 21.39], [-4.09, 3.29, 22.81], [-0.14, 9.91, 23.47], [-2.06, 7.7, 23.16], [-4.07, 5.43, 23.83], [-0.3, 11.75, 24.86], [-6.0, 11.17, 7.25], [-8.0, 10.08, 7.81], [-6.0, 7.76, 7.86], [3.99, 5.55, 8.23], [2.0, 4.51, 9.0], [-8.0, 9.57, 10.17], [-6.0, 8.48, 10.92], [3.99, 6.25, 11.11], [2.0, 4.01, 11.31], [-6.0, 10.61, 12.05], [-6.0, 7.99, 13.31], [4.0, 6.91, 14.06], [2.0, 4.68, 14.23], [-6.0, 10.13, 14.39], [-7.99, 9.05, 15.14], [4.0, 6.43, 16.41], [2.0, 5.35, 17.16], [-6.0, 10.8, 17.32], [-7.99, 8.57, 17.48], [2.0, 7.49, 18.23], [2.05, 4.9, 19.52], [-5.92, 11.55, 20.29], [-7.96, 9.33, 20.48], [2.02, 6.94, 20.62], [4.15, 6.04, 21.41], [-5.79, 11.03, 22.63], [2.02, 2.6, 23.18], [0.05, 0.22, 23.73], [4.06, 5.53, 23.73], [2.03, 4.92, 22.91], [-0.0, 3.48, 7.25], [-2.0, 2.39, 7.81], [-0.0, 0.07, 7.86], [-0.0, 5.55, 8.23], [-2.0, 4.51, 9.0], [-2.0, 1.89, 10.17], [-0.0, 0.79, 10.92], [-0.0, 6.25, 11.11], [-2.0, 4.01, 11.31], [0.0, 2.92, 12.05], [-0.0, 0.3, 13.31], [0.0, 6.91, 14.06], [-2.0, 4.68, 14.23], [-0.0, 2.44, 14.39], [4.0, 9.05, 15.14], [-0.0, 6.43, 16.41], [-2.0, 5.35, 17.16], [-0.0, 3.12, 17.32], [4.0, 8.57, 17.48], [-2.0, 7.49, 18.23], [-2.06, 4.82, 19.49], [-0.05, 3.81, 20.26], [3.96, 9.23, 20.56], [-2.09, 7.01, 20.52], [-0.06, 5.98, 21.18], [-0.19, 3.37, 22.65], [-2.01, 2.32, 23.67], [1.86, 7.96, 24.74], [-0.09, 5.63, 23.54], [-2.05, 4.53, 24.53], [2.06, 10.0, 43.15], [-0.04, 10.72, 42.24], [-1.76, 5.09, 42.5], [-4.06, 5.55, 42.11], [-0.58, 6.63, 41.28], [1.82, 9.7, 40.71], [-2.86, 7.11, 40.83], [-0.78, 9.8, 40.13], [-2.84, 3.71, 39.56], [0.63, 11.56, 39.05], [-0.73, 6.42, 38.97], [-3.04, 6.87, 38.43], [0.5, 8.02, 37.7], [-3.18, 3.3, 37.15], [-1.82, 8.44, 37.19], [0.33, 11.21, 36.58], [-1.81, 5.03, 35.97], [-4.3, 5.25, 35.4], [0.35, 7.8, 35.36], [-1.97, 8.22, 34.85], [1.55, 9.37, 34.09], [-2.13, 4.65, 33.53], [-0.77, 9.79, 33.57], [-4.61, 4.88, 32.96], [-0.76, 6.38, 32.36], [-3.24, 6.6, 31.78], [1.4, 9.15, 31.75], [-0.92, 9.57, 31.24], [-3.44, 3.01, 30.41], [-1.1, 5.97, 29.96], [0.28, 11.09, 29.86], [-3.61, 6.15, 29.42], [0.37, 7.66, 28.76], [-2.31, 7.91, 28.48], [-3.54, 2.85, 27.97], [0.26, 11.12, 27.3], [-2.13, 4.45, 26.88], [0.32, 7.75, 26.36], [-4.33, 5.2, 26.36], [-2.1, 8.1, 26.14], [-1.27, 12.57, 43.15], [-3.37, 13.28, 42.24], [-5.09, 7.66, 42.5], [-7.39, 8.11, 42.11], [-3.91, 9.19, 41.28], [-1.51, 12.26, 40.71], [-6.19, 9.67, 40.83], [-4.11, 12.36, 40.13], [-6.17, 6.27, 39.56], [-2.7, 14.13, 39.05], [-4.06, 8.99, 38.97], [-6.37, 9.43, 38.43], [-2.83, 10.58, 37.7], [-6.51, 5.86, 37.15], [-5.15, 11.0, 37.19], [-3.0, 13.78, 36.58], [-5.14, 7.59, 35.97], [-7.63, 7.81, 35.4], [-2.98, 10.36, 35.36], [-5.3, 10.78, 34.85], [-1.78, 11.94, 34.09], [-5.46, 7.22, 33.53], [-4.1, 12.35, 33.57], [-7.94, 7.44, 32.96], [-4.09, 8.94, 32.36], [-6.57, 9.17, 31.78], [-1.93, 11.72, 31.75], [-4.25, 12.14, 31.24], [-6.71, 5.52, 30.42], [-4.49, 8.48, 29.98], [-3.04, 13.69, 29.89], [-6.99, 8.68, 29.35], [-3.06, 10.38, 28.95], [-5.51, 10.43, 28.54], [-6.86, 5.31, 28.04], [-3.25, 13.28, 27.61], [-5.79, 7.01, 26.81], [-3.8, 9.57, 26.84], [-8.06, 6.98, 26.22], [-5.96, 10.06, 25.98], [5.39, 7.44, 43.15], [3.29, 8.15, 42.24], [1.57, 2.53, 42.5], [-0.73, 2.99, 42.11], [2.75, 4.06, 41.28], [5.15, 7.14, 40.71], [0.47, 4.55, 40.83], [2.56, 7.23, 40.13], [0.49, 1.15, 39.56], [3.96, 9.0, 39.05], [2.6, 3.86, 38.97], [0.29, 4.31, 38.43], [3.83, 5.46, 37.7], [0.15, 0.74, 37.15], [1.51, 5.87, 37.19], [3.66, 8.65, 36.58], [1.52, 2.46, 35.97], [-0.97, 2.69, 35.4], [3.68, 5.24, 35.36], [1.36, 5.66, 34.85], [4.88, 6.81, 34.09], [1.2, 2.09, 33.53], [2.56, 7.23, 33.57], [-1.28, 2.31, 32.96], [2.57, 3.82, 32.36], [0.09, 4.04, 31.78], [4.73, 6.59, 31.75], [2.41, 7.01, 31.24], [-0.1, 0.42, 30.39], [2.26, 3.44, 29.91], [3.59, 8.58, 29.89], [-0.26, 3.54, 29.39], [3.71, 5.24, 28.94], [1.01, 5.36, 28.34], [5.67, 7.75, 27.95], [3.33, 8.38, 27.53], [0.78, 1.38, 26.52], [3.01, 4.18, 27.05], [-1.46, 2.11, 26.11], [0.95, 4.47, 26.03]], "relaxed_positions_A": [[-2.0, 11.17, 7.25], [-4.0, 10.08, 7.81], [-2.0, 7.76, 7.86], [-2.0, 13.24, 8.23], [-4.0, 12.2, 9.0], [-4.0, 9.57, 10.17], [-2.0, 8.48, 10.92], [-8.0, 6.25, 11.11], [-4.0, 11.7, 11.31], [-2.0, 10.61, 12.05], [-2.0, 7.99, 13.31], [-7.99, 6.91, 14.06], [-4.0, 12.36, 14.23], [-2.0, 10.13, 14.39], [-4.0, 9.05, 15.14], [-7.99, 6.43, 16.41], [-4.0, 13.04, 17.16], [-2.0, 10.8, 17.32], [-4.0, 8.57, 17.48], [-4.0, 15.18, 18.23], [-3.97, 12.6, 19.5], [-2.01, 11.49, 20.27], [-4.02, 9.26, 20.44], [-3.93, 14.76, 20.58], [-1.99, 13.64, 21.38], [-2.05, 11.03, 22.6], [-3.93, 9.95, 23.5], [-5.92, 7.63, 23.56], [-2.0, 13.19, 23.75], [-3.92, 12.26, 24.66], [-4.0, 3.48, 7.25], [-0.0, 10.08, 7.81], [2.0, 7.76, 7.86], [-4.0, 5.55, 8.23], [-0.0, 12.2, 9.0], [-0.0, 9.57, 10.17], [2.0, 8.48, 10.92], [-4.0, 6.25, 11.11], [-0.0, 11.7, 11.31], [2.0, 10.61, 12.05], [2.0, 7.99, 13.31], [-4.0, 6.91, 14.06], [-6.0, 4.68, 14.23], [2.0, 10.13, 14.39], [0.0, 9.05, 15.14], [-4.0, 6.43, 16.41], [-6.0, 5.35, 17.16], [-4.0, 3.12, 17.32], [0.0, 8.57, 17.48], [-6.0, 7.49, 18.23], [-6.02, 4.85, 19.49], [-4.02, 3.73, 20.27], [-0.0, 9.22, 20.48], [-5.98, 6.98, 20.61], [-4.06, 5.83, 21.32], [-4.07, 3.2, 22.67], [-0.14, 9.9, 23.36], [-2.09, 7.57, 23.31], [-4.1, 5.34, 23.72], [-0.14, 11.94, 24.56], [-6.0, 11.17, 7.25], [-8.0, 10.08, 7.81], [-6.0, 7.76, 7.86], [3.99, 5.55, 8.23], [2.0, 4.51, 9.0], [-8.0, 9.57, 10.17], [-6.0, 8.48, 10.92], [3.99, 6.25, 11.11], [2.0, 4.01, 11.31], [-6.0, 10.61, 12.05], [-6.0, 7.99, 13.31], [4.0, 6.91, 14.06], [2.0, 4.68, 14.23], [-6.0, 10.13, 14.39], [-7.99, 9.05, 15.14], [4.0, 6.43, 16.41], [2.0, 5.35, 17.16], [-6.0, 10.8, 17.32], [-7.99, 8.57, 17.48], [2.0, 7.49, 18.23], [2.05, 4.88, 19.48], [-5.93, 11.54, 20.27], [-7.95, 9.31, 20.42], [2.03, 6.92, 20.58], [4.14, 6.04, 21.37], [-5.73, 11.04, 22.58], [2.06, 2.54, 23.08], [0.05, 0.18, 23.62], [4.09, 5.49, 23.64], [2.05, 4.82, 22.79], [-0.0, 3.48, 7.25], [-2.0, 2.39, 7.81], [-0.0, 0.07, 7.86], [-0.0, 5.55, 8.23], [-2.0, 4.51, 9.0], [-2.0, 1.89, 10.17], [-0.0, 0.79, 10.92], [-0.0, 6.25, 11.11], [-2.0, 4.01, 11.31], [0.0, 2.92, 12.05], [0.0, 0.3, 13.31], [0.0, 6.91, 14.06], [-2.0, 4.68, 14.23], [0.0, 2.44, 14.39], [4.0, 9.05, 15.14], [0.0, 6.43, 16.41], [-2.0, 5.35, 17.16], [0.0, 3.12, 17.32], [4.0, 8.57, 17.48], [-2.0, 7.49, 18.23], [-2.05, 4.82, 19.47], [-0.03, 3.81, 20.22], [3.97, 9.22, 20.49], [-2.09, 6.99, 20.54], [-0.06, 5.99, 21.15], [-0.18, 3.31, 22.54], [-2.01, 2.26, 23.52], [1.88, 7.83, 24.52], [-0.08, 5.53, 23.45], [-2.04, 4.44, 24.43], [2.03, 9.97, 43.02], [-0.07, 10.68, 42.1], [-1.78, 5.06, 42.37], [-4.09, 5.51, 41.98], [-0.6, 6.59, 41.15], [1.8, 9.66, 40.58], [-2.88, 7.07, 40.7], [-0.8, 9.76, 39.99], [-2.86, 3.68, 39.43], [0.6, 11.53, 38.92], [-0.76, 6.39, 38.84], [-3.06, 6.83, 38.3], [0.47, 7.99, 37.57], [-3.21, 3.27, 37.02], [-1.85, 8.4, 37.06], [0.3, 11.18, 36.44], [-1.84, 4.99, 35.84], [-4.32, 5.22, 35.26], [0.32, 7.77, 35.23], [-2.0, 8.19, 34.72], [1.53, 9.34, 33.96], [-2.15, 4.62, 33.4], [-0.79, 9.75, 33.44], [-4.64, 4.84, 32.83], [-0.78, 6.34, 32.23], [-3.27, 6.57, 31.65], [1.38, 9.12, 31.62], [-0.94, 9.54, 31.11], [-3.42, 2.98, 30.3], [-1.07, 5.92, 29.82], [0.28, 11.09, 29.74], [-3.51, 6.24, 29.19], [0.33, 7.59, 28.54], [-2.29, 7.97, 28.02], [-3.5, 2.8, 27.87], [0.33, 11.17, 27.25], [-2.09, 4.35, 26.74], [0.31, 7.87, 26.11], [-4.25, 5.26, 26.24], [-1.7, 9.27, 26.0], [-1.3, 12.53, 43.02], [-3.4, 13.24, 42.1], [-5.12, 7.62, 42.37], [-7.42, 8.08, 41.98], [-3.93, 9.15, 41.15], [-1.53, 12.23, 40.58], [-6.21, 9.64, 40.7], [-4.13, 12.32, 39.99], [-6.19, 6.24, 39.43], [-2.73, 14.09, 38.92], [-4.09, 8.95, 38.84], [-6.4, 9.4, 38.3], [-2.86, 10.55, 37.57], [-6.54, 5.83, 37.02], [-5.18, 10.96, 37.06], [-3.03, 13.74, 36.44], [-5.17, 7.55, 35.84], [-7.66, 7.78, 35.26], [-3.01, 10.33, 35.23], [-5.33, 10.75, 34.72], [-1.8, 11.9, 33.96], [-5.48, 7.18, 33.4], [-4.13, 12.32, 33.44], [-7.97, 7.4, 32.83], [-4.11, 8.91, 32.23], [-6.6, 9.13, 31.65], [-1.96, 11.68, 31.62], [-4.28, 12.1, 31.11], [-6.75, 5.52, 30.29], [-4.56, 8.45, 29.85], [-3.07, 13.63, 29.74], [-7.05, 8.63, 29.22], [-3.18, 10.32, 28.89], [-5.61, 10.38, 28.43], [-6.88, 5.32, 27.91], [-3.28, 13.17, 27.38], [-5.81, 6.99, 26.63], [-3.91, 9.66, 26.7], [-8.07, 6.9, 26.05], [-6.06, 10.02, 25.85], [5.36, 7.4, 43.02], [3.26, 8.12, 42.1], [1.55, 2.5, 42.37], [-0.76, 2.95, 41.98], [2.73, 4.03, 41.15], [5.13, 7.1, 40.58], [0.45, 4.51, 40.7], [2.53, 7.2, 39.99], [0.47, 1.11, 39.43], [3.93, 8.97, 38.92], [2.58, 3.83, 38.84], [0.27, 4.27, 38.3], [3.8, 5.42, 37.57], [0.12, 0.7, 37.02], [1.48, 5.84, 37.06], [3.63, 8.61, 36.44], [1.49, 2.43, 35.84], [-0.99, 2.65, 35.26], [3.65, 5.2, 35.23], [1.33, 5.62, 34.72], [4.86, 6.78, 33.96], [1.18, 2.06, 33.4], [2.54, 7.19, 33.44], [-1.31, 2.28, 32.83], [2.55, 3.78, 32.23], [0.06, 4.01, 31.65], [4.71, 6.56, 31.62], [2.39, 6.98, 31.11], [-0.11, 0.35, 30.23], [2.25, 3.41, 29.76], [3.58, 8.54, 29.76], [-0.27, 3.47, 29.28], [3.69, 5.24, 28.8], [1.02, 5.28, 28.29], [5.63, 7.66, 27.77], [3.31, 8.31, 27.4], [0.75, 1.3, 26.36], [2.94, 4.1, 26.99], [-1.49, 2.03, 25.98], [0.93, 4.38, 25.92]], "largest_force_eV_per_A": 0.054}, "notes_on_the_results": {"warnings": ["In the slab of LaCuOSe, the elements' potentials have shifted from the bulk's by amounts that differ by 0.36 eV, and their mean places its edges.", "The joined cell has rearranged, moving an atom of O in Pr₂O₂S by 1.7 Å and an atom of Se in LaCuOSe by 2.0 Å, and another search could end elsewhere."]}, "run_times": ["structure search with the learned potential PET-MAD and D3 (240 atoms): 677 s on 16 vCPUs (AMD EPYC).", "r²SCAN+rVV10 potentials and edges of a bulk crystal in our DFT code, 2 runs (5 to 8 atoms): 5 s each on 16 vCPUs (AMD EPYC).", "HSE06 band edges of a bulk crystal in our DFT code (5 atoms): 16 s on 16 vCPUs (AMD EPYC).", "HSE06 band edges of a bulk crystal in our DFT code (8 atoms): 14 s on 16 vCPUs (Intel Xeon).", "r²SCAN+rVV10 relaxation of a slab in our DFT code, 5 runs (120 to 240 atoms): 157 to 2,450 s each on 16 vCPUs (AMD EPYC, Intel Xeon).", "r²SCAN+rVV10 single point of a slab in our DFT code, 5 runs (120 to 240 atoms): 23 to 392 s each on 16 vCPUs (AMD EPYC)."]}